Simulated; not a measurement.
{"formula": "Fr2RbTlBr6", "space_group": "Fm-3m", "property": "Bader charges", "method": {"name": "r²SCAN+rVV10, with Bader's analysis of the density", "program": "our DFT code", "known_error": "In our tests on over 100 crystals, our DFT code's and VASP's mean charges of an element differed by 0.01 e in the median, and by about 0.3 e at most, in perchlorates, where our DFT code's match a calculation with all the electrons."}, "notes": ["A Bader charge is not an oxidation state: in a salt it's usually smaller, and in an alloy it also counts how the atoms share the space.", "Our own script averages the atoms' charges, and gives any maximum of the density on a bond between two like atoms of a non-metal or metalloid to those atoms.", "The values leave out spin–orbit coupling.", "The remaining notes are on the crystal's structure and ground state.", "Nearly all the compounds of Fr from which the hull is built are copies of like elements' compounds, so a missing competing phase is likelier than usual.", "The gap of a halide in r²SCAN+rVV10 is typically 25 to 35% too narrow, by our tests."], "structure": {"cell": {"a": 11.79}, "sites": [["Fr", "8c", 0.25, 0.25, 0.25], ["Rb", "4a", 0, 0, 0], ["Tl", "4b", 0.5, 0.5, 0.5], ["Br", "24e", 0.2683, 0, 0]], "relaxed_in": "r²SCAN+rVV10", "starting_structure": "a guess, made by putting other elements into another crystal's structure, with its cell estimated from like compounds, by learned potentials and a fit to DFT's volumes"}, "values": {"mean_charges_e": {"Fr": 0.89, "Rb": 0.82, "Tl": 1.19, "Br": -0.63}, "mean_basin_volumes_Å3": {"Fr": 49.9, "Rb": 25.4, "Tl": 18.7, "Br": 43.5}}, "ground_state": {"method": "r²SCAN+rVV10", "program": "our DFT code", "energy_above_hull_meV_per_atom": 40, "magnetic_order": "none"}, "run_times": {"this_property": ["Our DFT code, r²SCAN+rVV10 single point with Bader charges (10 atoms, 5×5×5 k-mesh): 26 s on 4 vCPUs (Intel Xeon)."]}}